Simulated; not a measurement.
{"film": "amorphous In–Ga–Zn oxide (In:Ga:Zn = 4:2:3)", "defect": "an added N₂ molecule", "series": "N₂ molecules in amorphous In–Ga–Zn oxide (In:Ga:Zn = 4:2:3), from site to site", "method": "Plane-wave PAW DFT in our DFT code, at the one k-point (¼, ¼, ¼) and at the film's own fixed lattice. r²SCAN found the structures, with the middle of a smooth cutoff at 330 eV in the searches and then at 540 eV. HSE06, DD-PBE0 and HISS are single points at those structures, at 510 eV. DD-PBE0 has 1/ε∞ = 0.267 of exact exchange, by the film's calculated ε∞, and HISS is a double range-separated hybrid. An even number of electrons was relaxed without spin, and then tested for a lower magnetic state in r²SCAN, but not in the hybrids. \"HSE06, relaxed\" is no single point, but has each structure converged again in HSE06. At each charge DFT relaxed starting structures about the site. Where a first round of those gave a form of the wanted sort, with an even number of electrons, a learned potential proposed more. The lowest form of that sort was taken, which needn't be the lowest in the cell. Where hops were searched, it then settled, step by step, into any lower minimum that it reaches with its charge kept, either over less than 0.2 eV or, if that minimum is no hop away, by a way no higher than its lowest hop. The film wasn't annealed about it. Only whole, neutral N₂ was searched. The first starts lay within about 3.5 Å of the chosen O, and were followed wherever they relaxed to. No dispersion correction was added, which would lower a molecule's energy in the film. Its turning and rattling are treated as harmonic vibrations, which is crude in a wide void. A hop moves the defect by over 1.5 Å, or changes which anions are bonded to each other. It keeps its charge all the way, and in r²SCAN has a barrier back of at least 0.15 eV. Ways on which the charge leaves for a band weren't aimed at, and don't count. A hop may only cross the void that it's in, and leaving that can take several times as much, so the lowest doesn't show how mobile it is. It starts beside its cell's widest void, so the barriers to leaving that are probably higher than those between narrower places. A hop's barrier is r²SCAN's highest saddle over the start, with no zero-point energy or correction for images. Where it has several, those within 0.1 eV of that one were tested too, and some lower ones, as where its prefactor is large. Its rate adds the waiting time over any of them that lengthens the wait by a quarter or more in some method. An untested one may still be the slowest. A rate is along that one way, and counts no time in any minimum but the start. A hop's end may fall further. A single hop may be undone, so these aren't the activation energies of diffusion. Climbing-image nudged elastic bands (NEBs) ran towards the likeliest neighbouring minima. A saddle was sought at each hump, and any that converged was relaxed down both sides, until saddles, or NEBs with no hump, joined the two ends, or a few rounds had run. The lowest hops found are given, with each sort of end in turn. Rates are from harmonic transition-state theory with quantum modes and no thermal expansion, times Skodje and Truhlar's tunnelling factor for a parabolic barrier. A prefactor is one saddle's rate divided by exp(−barrier/kT), so it includes the zero-point energy, which the barrier leaves out. Every method's rate has r²SCAN's prefactor, in which any other mode within 15 cm⁻¹ of zero counts as 15. The modes are the whole cell's, at the lower cutoff. Structures and charges are r²SCAN's. A way that was still unjoined after a few rounds of NEBs was dropped, unless those put it under every joined hop, in which case more were run. In, Ga and Zn count as bonded to O, F or N within 2.65, 2.35 and 2.5 Å, and to Cl within 0.35 more. Two anions are bonded within 2.1 Å, or 2.3 with Cl. A metal's count of O leaves out an added O₂. Its bond to O is broken or made if it passes that length by 0.15 Å on both sides.", "film's_making": "The film is modelled by 6 cubic, periodic and stoichiometric cells of 168 atoms, with no surface and no hydrogen of their own. A learned potential cooled each from a melt, at 10 K/ps from 1,900 to 700 K, at no pressure. 2 more of this film's cells were dropped for beginning to crystallise. r²SCAN relaxed the cells to zero pressure, though a cube keeps a shear stress of about 1 GPa, and aged them: it put a vacancy (neutral, and +2) or a proton at each O, or a hydride beside each metal atom, relaxed, undid that and relaxed again, and kept any form that was over 0.04 eV lower with no O–O or metal–metal bond. A wider search can still find lower ones. A sputtered or ALD film isn't made so, and its structure may differ.", "known_errors": "At 14 sites of seven such defects in two compositions, r²SCAN's search was repeated with about twice the starts and paths. Two, of F and Cl in an O's place, found lower starts and hadn't ended. Of the others' 14 lowest barriers, eight stayed within 0.05 eV, and six fell, by 3 to 23%, so a lower hop is often missed. Converged again in cells four times as large, in r²SCAN at the lower cutoff, 13 barriers moved by 0.06 eV (root mean square; 4% of their mean), and one of them by about 20%. Another, which moves 26 atoms, didn't converge there. At the same structures, 94 r²SCAN barriers, none of them O₂'s, differed in VASP by 0.05 eV (root mean square; 4% of their mean), and the oxide ion's by 9%. Against the RPA at the same structures, 131 barriers of F, Cl, N₂ and the oxide ion differed by 8% in r²SCAN, 4% in HSE06, 5% in DD-PBE0 and 14% in HISS (root mean squares, over their mean of 1.3 eV). These defects' prefactors weren't tested, and nor was the harmonic approximation.", "lab_check": "We know of no measured barrier or rate that is surely this defect's, so these values are unchecked.", "cell": {"atoms": "In32 Ga16 Zn24 O96", "side_Å": 12.91, "film's_density_g/cm³": 6.04}, "site": "cell 5, site 77, an O that was chosen beside its cell's widest void", "charges": [{"charge": "0", "start": {"it_is": "an N₂ molecule", "bonds": ["N–N at 1.095 Å"], "its_anions": [{"atom": "N", "its_metals_(and_how_many_O_each_has)": "Zn at 2.42 Å (4 O)", "Bader_charge_e": -0.04}, {"atom": "N", "its_metals_(and_how_many_O_each_has)": "Zn at 2.27 Å (4 O)", "Bader_charge_e": -0.07}]}, "search": "12 relaxations at neighbouring places, 13 NEBs and 12 saddles, some of which may be the same", "hops": [{"hop": "N₂ moves to another place", "its_move_Å": 5.15, "saddles_on_the_way": 1, "film's_change": {"furthest_move": "N by 5.63 Å", "move_over_0.5_Å": "2 N, 2 Zn and 2 O", "bonds_broken": "2 Zn–O", "bonds_made": "1 In–O and 2 Zn–O"}, "saddle": {"its_unstable_mode_moves_most": "N", "bonds": ["N–N at 1.102 Å"], "its_anions": [{"atom": "N", "its_metals_(and_how_many_O_each_has)": "Zn at 2.35 Å (4 O)", "Bader_charge_e": -0.04}, {"atom": "N", "its_metals_(and_how_many_O_each_has)": "Zn at 2.31 Å (4 O)", "Bader_charge_e": -0.08}], "atoms_within_3.5_Å_of_the_moving_N_xyz": "N 0.00 0.00 0.00; N 0.41 0.22 -1.00; Zn 1.91 0.82 1.00; O -2.07 -0.58 -1.36; O 1.66 -0.92 2.02; O 2.78 -0.19 -0.38; In -2.11 -1.88 0.19; Zn -0.54 -1.32 -2.49; O 1.22 2.55 0.57; In -2.02 1.42 -1.94; O -1.34 1.77 2.29; In -0.85 3.07 0.69; O -0.75 -3.02 -1.26; Zn 2.89 -1.80 0.72", "imaginary_wavenumber_cm⁻¹": 71}, "end": {"it_is": "an N₂ molecule", "bonds": ["N–N at 1.098 Å"], "its_anions": [{"atom": "N", "its_metals_(and_how_many_O_each_has)": "Zn at 2.09 Å (4 O)", "Bader_charge_e": -0.13}, {"atom": "N", "its_metals_(and_how_many_O_each_has)": "none", "Bader_charge_e": -0.04}]}, "end_over_the_start_eV": {"r²SCAN": 1.35, "HSE06": 1.35, "DD-PBE0": 1.35, "HISS": 1.38, "HSE06, relaxed": 1.34}, "barrier_eV": {"r²SCAN": 2.21, "HSE06": 2.23, "DD-PBE0": 2.22, "HISS": 2.23, "HSE06, relaxed": 2.22}, "barrier's_range_across_methods": {"eV": 0.02, "percent_of_their_mean": 1}, "zero-point_change_eV": 0.02, "rates": {"100 °C": {"prefactor_THz": 6.6, "log10_of_the_rate_per_second": {"r²SCAN": -17.1, "HSE06": -17.3, "DD-PBE0": -17.2, "HISS": -17.3, "HSE06, relaxed": -17.1}, "range_in_decades": 0.2}, "250 °C": {"prefactor_THz": 7.8, "log10_of_the_rate_per_second": {"r²SCAN": -8.4, "HSE06": -8.6, "DD-PBE0": -8.5, "HISS": -8.6, "HSE06, relaxed": -8.5}, "range_in_decades": 0.2}, "400 °C": {"prefactor_THz": 8.4, "log10_of_the_rate_per_second": {"r²SCAN": -3.7, "HSE06": -3.8, "DD-PBE0": -3.7, "HISS": -3.8, "HSE06, relaxed": -3.7}, "range_in_decades": 0.1}}}], "barriers_of_the_other_hops_that_were_found,_in_r²SCAN_at_the_lower_cutoff_eV": [2.29], "notes": ["r²SCAN's search also met a minimum 0.12 eV under the start, with the defect 6.2 Å away and 4 of the atoms moved by over 0.5 Å."]}], "note_on_the_runs": "A run of rough relaxations has up to four, with the time of all and the steps of the longest.", "run_times": ["rough r²SCAN relaxations of a search, in our DFT code, 3 runs (170 atoms): 460 to 2,739 s each on 4 vCPUs (AMD EPYC, Intel Xeon).", "rough r²SCAN bands, with their saddles and descents, in our DFT code, 13 runs (170 atoms): 240 to 11,544 s each on 4 vCPUs (AMD EPYC, Intel Xeon).", "r²SCAN saddle search and single point, in our DFT code (170 atoms): 253 s on 8 vCPUs (AMD EPYC).", "single points in HSE06, DD-PBE0, HISS, with the search for lower states, in our DFT code, 2 runs (170 atoms): 44 to 65 s each on one H100.", "HSE06 saddle search and single point, in our DFT code (170 atoms): 33 s on one H100.", "r²SCAN relaxation and single point, in our DFT code (170 atoms): 425 s on 8 vCPUs (Intel Xeon).", "HSE06 relaxation and single point, in our DFT code (170 atoms): 26 s on one H100.", "the whole cell's rough r²SCAN force constants, by finite differences, in our DFT code, 2 runs (170 atoms): 219 to 256 s each on one H100."]}